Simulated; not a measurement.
{"material": "I4₁md NbAs(001) on Cmc2₁ Ge₂ON₂(010)", "family": "metals on semiconductors and insulators", "design": {"substrate": "Ge2ON2", "film": "NbAs", "fit": 1}, "method": "One abrupt interface between two stoichiometric slabs in vacuum, at 0 K, with the film strained to the substrate. The bulk runs that line the slabs up are on that build too, but HSE06's edges are from an earlier one, and keep the places that they have there against the middle of r²SCAN+rVV10's gap. Indices are on the axes of each space group's standard setting. Each crystal was relaxed beforehand in r²SCAN+rVV10 in VASP. The learned potential PET-MAD ranked its faces and endings, and with D3 chose the arrangement, and but for magnetic metals and some other magnets set the film's thinning and inner displacements and each slab's far face, which DFT holds as they are. On earlier builds of our DFT code (PAW, 480 eV, dipole correction), r²SCAN+rVV10 first relaxed up to 6 Å on each side of the interface, and the same atoms of each slab alone, for up to three pairs of endings. The reported pair is the one that then had the highest work of separation less the cost of its two cuts, which is the potential's less what the bare slabs gain in DFT. The (001) of NbAs is cut with its metal outermost. Wherever its bare slab's outer plane isn't yet wholly of As, the method starts that slab again with its outer bilayer slid and turned over, so that each Nb lies over an atom of As in the next bilayer, and each As over one of Nb. The film is then joined to the substrate again. PET-MAD, with D3, tries 48 placings of the two relaxed slabs as rigid bodies, and r²SCAN+rVV10 relaxes the best. That cell ends 1.02 J/m² above the first, so the first is reported. In the reported joined cell, NbAs's outer plane is still wholly of Nb. The other bare slab is the search's own, and may not be its lowest. Band edges are those of the unstrained bulk crystals in HSE06, plus any spin–orbit shift, lined up by the atoms' potentials in each slab's middle, and followed to the interface along any field there. The spin–orbit shifts of Ge₂ON₂ are from r²SCAN in VASP.", "check_against_measurements": {"summary": "The barriers were compared with published measurements on 249 pairs, whatever face was measured and with a pair's two barriers related by its measured gap, and were 0.45 eV off for electrons and 0.53 for holes (root mean square), with the largest misses on wide gaps. Their differences between two substrates under one metal beat predicting none, though for electrons only narrowly without the gaps of over 5 eV, but those between two metals on one substrate didn't: they were 0.44 eV off against 0.38, though 70% of those measured at 0.2 eV or more had the right sign. The works were compared with those of 62 pairs, mostly from liquid drops on ceramics or glass and then raised by 28% (the median by which the solid metals' calculated surface energies exceed their liquids' measured surface tensions), and were 0.76 J/m² too high on average, most of all on nitrides, SiC and diamond, and their differences were worse than predicting none (1.04 against 0.54 J/m²). The dipole is unchecked. Where two metals' barriers were calculated to differ by 0.65 eV or more, the measured difference was typically a third of that, so a ranking of metals is the calculation's, and may not hold in real contacts. The 25 electron barriers that were calculated at 0.6 eV or less, with 1.5 eV or more for holes, were 0.5 eV too low on average. About a fifth of the library was added after this comparison: most of its magnets, ordered alloys and semimetals, every crystal of over 24 atoms, and those with Pr, Nd or a noble gas. Eleven electron barriers with those metals, seven of them Cr's, were then 0.77 eV off, or 0.43 without Cr on BN, which was 2.2 eV too low. Three more were stopped unfinished.", "properties": {"electron barrier": {"bar": "missed, with an error in a change of substrate of 0.63 eV, against a bar of 0.40 and 1.31 for predicting no change", "least_change_taken_as_resolved": "0.65 eV"}, "hole barrier": {"bar": "missed, with an error in a change of substrate of 0.80 eV, against a bar of 0.40 and 1.71 for predicting no change", "least_change_taken_as_resolved": "0.8 eV"}}, "failed": {"a barrier's change between two metals on one substrate": "an error of 0.44 eV, against a bar of 0.40 and 0.38 for predicting no change", "work of separation": "an error in a change of 1.04 J/m², against a bar of 0.45 and 0.54 for predicting no change"}}, "known_limit": "Against measurements of liquid metals on crystals with a gap, this method's works of separation did worse than predicting no change. They are those of ideal, clean faces, and can be many times the measured ones, above all on diamond, SiC and nitrides.", "warnings": ["Nothing tests how far the two crystals would react in time, or whether this interface could be grown. Other faces, endings or oxygen contents can give very different values."], "caution": "Some of these results are doubtful; see the notes after them.", "substrate": {"formula": "Ge2ON2", "space_group": "Cmc2_1", "lattice_lengths_A": [9.301, 5.747, 5.109], "face": "(010)", "cells_in_the_ending": 1, "outer_planes_before_relaxing": "O, Ge₂N₂ at 0.6 Å, Ge₂N₂ at 2.2 Å, O₂ at 2.9 Å (the cut goes through a plane of O₂, and leaves it partly filled, with O)", "on_the_relaxed_bare_face": "each element's outermost atom lies at a depth of 0.0 Å for O, 0.6 Å for N and 0.8 Å for Ge", "hse06_gap_eV": 4.45, "r2scan_rvv10_gap_without_spin_orbit_coupling_eV": 3.39, "spin_orbit_coupling_included": true, "bare_ionisation_energy_eV": 7.71, "bare_electron_affinity_eV": 3.26}, "film": {"formula": "NbAs", "space_group": "I4_1md", "lattice_lengths_A": [3.454, 3.454, 11.718], "face": "(001)", "cells_in_the_ending": 1, "outer_planes_before_relaxing": "Nb, As at 1.0 Å, Nb at 2.9 Å", "on_the_relaxed_bare_face": "each element's outermost atom lies at a depth of 0.0 Å for As and 1.1 Å for Nb", "note": "The lattice lengths are the unstrained crystal's, and the bare levels the strained film's.", "bare_work_function_eV": 4.49}, "fit": "4 cells of NbAs(001) on 1 of Ge₂ON₂(010), with [1-10] along [001], in 47.5 Å² and 102 atoms; the film is strained by +4.6% and −4.8% in the plane and +0.7% along its normal", "values": {"electron_barrier_eV": 2.14, "hole_barrier_eV": 2.31, "work_of_separation_J_per_m2": 2.08, "shortest_distance_across_A": 2.04, "interface_dipole_eV": -0.91}, "standard_errors": {}, "definitions": {"electron_barrier_eV": "The substrate's conduction edge less the Fermi level.", "hole_barrier_eV": "The Fermi level less the substrate's valence edge.", "work_of_separation_J_per_m2": "The energy to part the interface into two relaxed slabs, with the film still strained.", "shortest_distance_across_A": "The shortest distance between an atom of the substrate and one of the film.", "interface_dipole_eV": "How far joining raises the film's levels against the substrate's, from where a common vacuum level puts them."}, "search": ["the learned potential PET-MAD, with D3's dispersion, relaxed 32 placings of 2 pairs of endings, and has a work of separation of 3.95 J/m² for this one, against its own bare slabs", "Ge₂ON₂ ends, before relaxing and in one cell of its face, in O, Ge₂N₂ at 0.6 Å, Ge₂N₂ at 2.2 Å, O₂ at 2.9 Å (the cut goes through a plane of O₂, and leaves it partly filled, with O)", "NbAs ends, before relaxing and in one cell of its face, in Nb, As at 1.0 Å, Nb at 2.9 Å"], "other_endings": ["ranked 0.35 J/m² behind, before the first pair was started again, was the pair with Ge₂ON₂ ending in Ge₂N₂, O₂ at 0.7 Å, Ge₂N₂ at 1.3 Å, Ge₂N₂ at 2.9 Å", "only the first pair of endings was started again, so the others' values aren't given"], "bonding": "shortest distance across 2.04 Å (Nb–N, the film's atom first); contacts within 1.17 times their covalent radii and 0.7 Å of both atoms' shortest: Nb–N 6.3 per nm² at 2.04–2.36 Å, Nb–O 4.2 per nm² at 2.06–2.17 Å, Nb–Ge 6.3 per nm² at 2.71–2.93 Å, As–Ge 2.1 per nm² at 2.79 Å", "structure": {"cell_A": [[5.109, 0.0, 0.0], [0.0, 9.301, 0.0], [0.0, 0.0, 44.8]], "symbols": "O Ge Ge N N N N Ge Ge O O Ge Ge N N N N Ge Ge O O Ge Ge N N N N Ge Ge O O Ge Ge N N N N Ge Ge O O Ge Ge N N N N Ge Ge O O Ge Ge N N N N Ge Ge O O Ge Ge N N N N Ge Ge O As Nb As Nb As Nb As Nb As Nb As Nb As Nb As Nb As Nb As Nb As Nb As Nb As Nb As Nb As Nb As Nb", "substrate_atoms": 70, "positions_from_the_learned_potential_A": [[3.16, 0.0, 6.82], [2.4, 7.9, 7.61], [2.4, 1.4, 7.62], [0.74, 7.51, 7.46], [0.74, 1.79, 7.45], [3.36, 1.96, 9.0], [3.37, 7.35, 9.0], [0.06, 1.62, 9.12], [0.06, 7.69, 9.12], [0.3, 0.0, 9.83], [3.01, 4.65, 9.7], [2.57, 3.05, 10.25], [2.56, 6.25, 10.25], [0.78, 2.75, 10.38], [0.78, 6.56, 10.38], [3.34, 6.55, 11.87], [3.34, 2.75, 11.87], [0.02, 6.27, 12.01], [0.02, 3.03, 12.01], [0.46, 4.65, 12.53], [3.02, 0.0, 12.57], [2.57, 7.68, 13.09], [2.57, 1.62, 13.09], [0.78, 7.39, 13.24], [0.78, 1.91, 13.24], [3.33, 1.91, 14.74], [3.33, 7.39, 14.74], [0.02, 1.62, 14.88], [0.02, 7.68, 14.88], [0.46, 0.0, 15.41], [3.02, 4.65, 15.44], [2.57, 3.03, 15.97], [2.57, 6.27, 15.97], [0.78, 2.74, 16.12], [0.78, 6.56, 16.12], [3.33, 6.56, 17.61], [3.33, 2.74, 17.61], [0.02, 6.27, 17.76], [0.02, 3.03, 17.76], [0.46, 4.65, 18.28], [3.02, 0.0, 18.32], [2.57, 7.68, 18.84], [2.57, 1.62, 18.84], [0.78, 7.39, 18.99], [0.78, 1.91, 18.99], [3.33, 1.91, 20.48], [3.33, 7.39, 20.48], [0.02, 1.62, 20.63], [0.02, 7.68, 20.63], [0.46, 0.0, 21.15], [3.02, 4.65, 21.19], [2.62, 3.02, 21.76], [2.55, 6.27, 21.7], [0.82, 2.72, 21.85], [0.75, 6.5, 21.78], [3.27, 6.63, 23.34], [3.4, 2.74, 23.42], [5.06, 6.28, 23.39], [0.08, 3.03, 23.48], [0.39, 4.69, 23.98], [2.85, 0.1, 24.14], [2.46, 7.75, 24.58], [2.66, 1.72, 24.81], [0.66, 7.41, 24.6], [0.87, 2.17, 24.88], [3.53, 2.02, 26.51], [3.18, 7.51, 26.27], [0.16, 2.92, 26.44], [5.04, 7.16, 26.27], [0.69, 8.81, 26.82], [0.87, 6.45, 37.98], [3.43, 6.45, 37.01], [4.7, 5.28, 35.03], [4.7, 7.61, 34.03], [3.42, 6.44, 32.08], [0.89, 6.43, 31.05], [2.24, 5.33, 29.03], [2.14, 7.7, 28.02], [0.87, 1.8, 37.98], [3.43, 1.8, 37.01], [4.7, 0.63, 35.03], [4.7, 2.96, 34.03], [3.42, 1.82, 32.1], [0.88, 1.78, 31.12], [2.16, 0.65, 29.17], [2.28, 2.93, 28.15], [3.42, 8.77, 37.98], [0.87, 8.77, 37.01], [2.15, 7.61, 35.03], [2.14, 0.63, 34.03], [0.86, 8.75, 32.09], [3.4, 8.79, 31.12], [4.62, 7.63, 29.22], [4.68, 0.67, 28.12], [3.42, 4.12, 37.98], [0.87, 4.12, 37.01], [2.15, 2.96, 35.03], [2.14, 5.28, 34.03], [0.86, 4.13, 32.08], [3.4, 4.14, 31.08], [4.77, 2.98, 29.24], [4.84, 5.3, 28.22]], "relaxed_positions_A": [[3.16, 0.0, 6.82], [2.4, 7.9, 7.61], [2.4, 1.4, 7.62], [0.74, 7.51, 7.46], [0.74, 1.79, 7.45], [3.36, 1.96, 9.0], [3.37, 7.35, 9.0], [0.06, 1.62, 9.12], [0.06, 7.69, 9.12], [0.3, 0.0, 9.83], [3.01, 4.65, 9.7], [2.57, 3.05, 10.25], [2.56, 6.25, 10.25], [0.78, 2.75, 10.38], [0.78, 6.56, 10.38], [3.34, 6.55, 11.87], [3.34, 2.75, 11.87], [0.02, 6.27, 12.01], [0.02, 3.03, 12.01], [0.46, 4.65, 12.53], [3.02, 0.0, 12.57], [2.57, 7.68, 13.09], [2.57, 1.62, 13.09], [0.78, 7.39, 13.24], [0.78, 1.91, 13.24], [3.33, 1.91, 14.74], [3.33, 7.39, 14.74], [0.02, 1.62, 14.88], [0.02, 7.68, 14.88], [0.46, 0.0, 15.41], [3.02, 4.65, 15.44], [2.57, 3.03, 15.97], [2.57, 6.27, 15.97], [0.78, 2.74, 16.12], [0.78, 6.56, 16.12], [3.33, 6.56, 17.61], [3.33, 2.74, 17.61], [0.02, 6.27, 17.76], [0.02, 3.03, 17.76], [0.46, 4.65, 18.28], [3.02, 0.0, 18.32], [2.57, 7.68, 18.84], [2.57, 1.62, 18.84], [0.78, 7.39, 18.99], [0.78, 1.91, 18.99], [3.33, 1.91, 20.48], [3.33, 7.39, 20.48], [0.02, 1.62, 20.63], [0.02, 7.68, 20.63], [0.46, 0.0, 21.15], [3.02, 4.65, 21.19], [2.61, 3.01, 21.76], [2.54, 6.27, 21.7], [0.82, 2.72, 21.86], [0.75, 6.51, 21.78], [3.27, 6.63, 23.35], [3.39, 2.74, 23.43], [5.06, 6.28, 23.39], [0.08, 3.02, 23.49], [0.41, 4.69, 23.96], [2.83, 0.11, 24.14], [2.45, 7.76, 24.58], [2.65, 1.73, 24.82], [0.66, 7.4, 24.6], [0.86, 2.18, 24.9], [3.52, 1.99, 26.52], [3.18, 7.54, 26.28], [0.13, 2.93, 26.48], [5.04, 7.16, 26.27], [0.7, 8.81, 26.79], [0.9, 6.45, 38.03], [3.46, 6.45, 37.05], [4.73, 5.29, 35.08], [4.73, 7.61, 34.08], [3.45, 6.45, 32.12], [0.91, 6.45, 31.08], [2.28, 5.35, 29.06], [2.12, 7.71, 28.01], [0.9, 1.8, 38.03], [3.46, 1.8, 37.05], [4.73, 0.64, 35.08], [4.73, 2.96, 34.08], [3.44, 1.82, 32.13], [0.9, 1.8, 31.13], [2.18, 0.67, 29.18], [2.3, 2.97, 28.15], [3.46, 8.78, 38.03], [0.9, 8.78, 37.05], [2.18, 7.61, 35.08], [2.18, 0.64, 34.08], [0.88, 8.77, 32.12], [3.42, 8.79, 31.13], [4.64, 7.63, 29.21], [4.68, 0.64, 28.09], [3.46, 4.13, 38.03], [0.9, 4.13, 37.05], [2.18, 2.96, 35.08], [2.18, 5.29, 34.08], [0.91, 4.14, 32.12], [3.46, 4.14, 31.1], [4.78, 2.95, 29.23], [4.9, 5.27, 28.21]], "largest_force_eV_per_A": 0.039}, "notes_on_the_results": {"warnings": ["Ge₂ON₂'s bare levels, and so the dipole, are those of its partly filled plane, and may be far from a real surface's. So may the line-up, where the crystals hardly bond.", "The joined cell has rearranged, moving an atom of Ge in Ge₂ON₂ by 1.3 Å, and another search could end elsewhere.", "The crystals have begun to react or mix, and the values include that. These atoms have lost at least half of their shortest bonds to their own crystal, and are bonded to the other: 1 O of Ge₂ON₂ (from Ge to Nb).", "Alone, the slab of NbAs has rearranged, moving an atom of Nb by 2.1 Å. Its bare levels are that slab's, and the work is measured against it.", "The new slab is one more start, and not a search of the face's reconstructions, and the second joined cell is one more placing. A lower joined cell would have a higher work, and could have another line-up and dipole. The comparison with measurements had each search's own bare slabs and joined cell, so it doesn't test a work that is found this way.", "The pairs of endings were ranked before this one was started again, and another could come first if it were too. The standard errors don't allow for that."]}, "run_times": ["structure search with the learned potential PET-MAD and D3 (102 atoms): 209 s on 16 vCPUs (AMD EPYC).", "r²SCAN+rVV10 potentials and edges of a bulk crystal in our DFT code (10 atoms): 5 s on 16 vCPUs (AMD EPYC).", "HSE06 band edges of a bulk crystal in our DFT code (10 atoms): 33 s on 16 vCPUs (AMD EPYC).", "r²SCAN+rVV10 relaxation of a slab in our DFT code, 5 runs (32 to 102 atoms): 69 to 511 s each on 16 vCPUs (Intel Xeon).", "r²SCAN+rVV10 single point of a slab in our DFT code, 5 runs (32 to 102 atoms): 30 to 221 s each on 16 vCPUs (AMD EPYC, Intel Xeon).", "r²SCAN+rVV10 single point of a slab in our DFT code, 3 runs (70 to 102 atoms): 59 to 253 s each on 16 vCPUs (AMD EPYC, Intel Xeon).", "r²SCAN+rVV10 single point of a slab in our DFT code, 2 runs (32 atoms): 59 to 61 s each on 8 vCPUs (AMD EPYC).", "potentials and band edges of a bulk crystal in our DFT code, in r²SCAN+rVV10 (10 atoms): 11 s on 16 vCPUs (Intel Xeon).", "r²SCAN+rVV10 relaxation of a slab in our DFT code (32 atoms): 52 s on 8 vCPUs (AMD EPYC).", "search of a film's placings with the learned potential PET-MAD and D3 (102 atoms): 57 s on 16 vCPUs (Intel Xeon).", "r²SCAN+rVV10 relaxation of a slab in our DFT code (102 atoms): 231 s on 16 vCPUs (AMD EPYC).", "HSE06 band edges of Ge₂ON₂, at listed points and over the zone, in our DFT code (10 atoms): 13 s on 16 vCPUs (AMD EPYC)."]}